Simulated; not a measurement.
{"formula": "Fr4TlF5", "space_group": "I4", "property": "relaxed structure and formation energy", "method": {"name": "r²SCAN", "program": "our DFT code", "known_error": "On oxides and halides in our tests, it missed measured formation enthalpies by 0.07 eV per atom and volumes by 1% on average."}, "notes": ["A learned potential took the relaxation's first steps, and DFT finished it. No distortion of lower symmetry was looked for, except any that an order of spins or orbitals brings, so the crystal may be unstable against one.", "The values with spin–orbit coupling rest on a further run, with no atom moved. All the others leave it out. In our tests on six compounds, our DFT code and VASP differed by 0.01 eV per atom on average in the coupling's effect on the formation energy.", "The hull is built from a list of measured and predicted phases of these elements, in the same method. Most of those were relaxed by a learned potential and then loosely by DFT, which in a few left the potential's cell as it was.", "A label such as F1 counts that element's sites, in the structure's order.", "The formation energy is relative to bcc Fr (a calculated form, as the solid has never been made), hcp Tl and F₂ molecules.", "Our list of phases has no other structure of this formula, so none was compared.", "Nearly all the compounds of Fr from which the hull is built are copies of like elements' compounds, so a missing competing phase is likelier than usual.", "Francium has no stable isotope, so this crystal is radioactive.", "Without spin–orbit coupling, the gap in r²SCAN of a halide of Tl or Pb is typically about 10% too narrow.", "With spin–orbit coupling a gap in r²SCAN is usually too narrow, so it needn't be nearer the real one than the gap without."], "structure": {"cell": {"a": 9.475, "c": 6.174}, "sites": [["Fr", "8c", 0.0995, 0.2964, 0], ["Tl", "2a", 0, 0, 0.5155], ["F", "2a", 0, 0, 0.1322], ["F", "8c", 0.0925, 0.2843, 0.4976]], "relaxed_in": "r²SCAN", "before_relaxation": {"source": "a guess, made by putting other elements into another crystal's structure, with its cell estimated from like compounds, by learned potentials and a fit to DFT's volumes", "space_group": "I4", "cell": {"a": 9.529, "c": 6.184}, "sites": [["Fr", "8c", 0.0994, 0.2954, 0], ["Tl", "2a", 0, 0, 0.5265], ["F", "2a", 0, 0, 0.1379], ["F", "8c", 0.0918, 0.2888, 0.4982]]}}, "values": {"formation_energy_eV_per_atom": -2.577, "energy_above_hull_meV_per_atom": 13, "band_gap_eV": 4.96, "gap_is_direct": false, "least_direct_gap_eV": 5.12, "density_g_per_cm3": 7.14, "volume_Å3_per_atom": 27.71, "magnetic_order": "none", "formation_energy_with_spin_orbit_eV_per_atom": -2.563, "band_gap_with_spin_orbit_eV": 4.75, "least_direct_gap_with_spin_orbit_eV": 4.81, "dimensions_of_bonding": 3, "is_polar": true, "nearest_neighbours_Å": {"Tl–F": 2.37, "Fr–F": 3.01}, "neighbours": {"Fr": "6 F at 3.01 to 3.17 Å [FrF₆ octahedron, angles 72 to 103°]", "Tl": "5 F (1 at 2.37 and 4 at 2.83 Å)", "F1": "1 Tl at 2.37 Å and 4 Fr at 3.07 Å", "F2": "1 Tl at 2.83 Å and 5 Fr at 3.01 to 3.17 Å"}, "lowest_mixture_of_other_formulas": [{"formula": "Fr2TlF3", "space_group": "Cmcm", "share_of_atoms": 0.6, "formation_energy_eV_per_atom": -2.475, "structure_is_by_analogy": true}, {"formula": "FrF", "space_group": "Fm-3m", "share_of_atoms": 0.4, "formation_energy_eV_per_atom": -2.761, "structure_is_by_analogy": true}], "energy_above_that_mixture_meV_per_atom": 13}, "notes_on_the_results": {"notes": ["The relaxed crystal is itself among the listed phases, one built by analogy with a form of Cs₄TlF₅.", "No moments survive from a start with parallel spins.", "The band gap is indirect, from the zone-boundary point k = (0.5, 0.5, 0.5) to the zone-boundary point k = (0.5, 0.5, 0). The least direct gap lies at a point near k = (0.03, 0.26, 0.45). Here k is in the reciprocal axes of the conventional cell."]}, "run_times": {"relaxation_and_ground_state": ["The learned potential PET-MAD, first guess at the structure, which DFT may not use (10 atoms): 9 s on 4 vCPUs (AMD EPYC).", "Our DFT code, r²SCAN single point, 3 runs (10 atoms): from 20 s (32 k-points) to 56 s (160 k-points) on 4 vCPUs (Intel Xeon), summing to 2.2 min.", "Our DFT code, r²SCAN relaxation (10 atoms, 32 k-points, 7 steps): 2.6 min on 4 vCPUs (Intel Xeon).", "Our DFT code, r²SCAN single point with band energies, 3 runs (10 atoms, 32 k-points): from 52 s (bands at 32 k-points) to 67 s (bands at 46 k-points) on 4 vCPUs (Intel Xeon), summing to 2.9 min.", "Our DFT code, r²SCAN+SOC single point with band energies, 2 runs (10 atoms, 32 k-points): 44 s (bands at 12 k-points) and 4.7 min (with a search for the band edges over many further k-points) on 16 vCPUs (Intel Xeon).", "Together these used 2.0 vCPU-hours."]}}